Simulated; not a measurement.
{"property": "how strain changes a point defect's energies", "host": "zircon-type HfSiO4", "formula": "HfSiO4", "defect": "Cu on a site of Hf", "symbol": "Cu_Hf", "method": "Plane-wave PAW DFT, in a supercell of 180 sites with one k-point away from Γ, Gaussian smearing of 0.01 eV and no symmetry, at 0 K and without vibrations, dispersion or spin–orbit coupling. Each charge starts from its own lowest site, structure and spin, which a search of many sites, rebonded shapes and random moves had found in r²SCAN and HSE06, without strain. HSE06 relaxed the atoms to 0.005 eV/Å without strain, and to 0.01 at each strain of the series. DD-r²SCAN and r²SCAN each moved the atoms again, without strain. Each method has its own lattice and elastic constants, and its cutoff's middle is 510 eV in HSE06, 570 eV in DD-r²SCAN and 570 eV in r²SCAN. DD-r²SCAN is a dielectric-dependent global hybrid on r²SCAN, whose 26.9% of exact exchange is the inverse of r²SCAN's optical permittivity. Each relaxed cell was searched for lower electronic states, with an open shell's net spin held. A strained one starts from the unstrained structure and magnetic order, so another form may come lower under strain. Dipoles come from the stress less the perfect supercell's, averaged over the defect's own symmetry. Charged formation energies have Kumagai and Oba's correction, with r²SCAN's static permittivity and its slope in the strain. Their dipoles take the band edge's own slope, in place of the program's estimated offset.", "known_error": "Against measurements, and as a share of their mean size, HSE06 missed the volumes of 12 dopants in Si, Ge, GaAs and diamond by 20% on average, the pressure shifts of 16 levels in Si, Ge, GaAs and InP by 19%, and the traceless dipoles of 6 defects in Si and diamond by 26%, with every clear sign right. Most of those levels' shifts are largely the band's own. No other host was checked, and so no oxide or nitride.", "definitions": "Strain and stress are positive in tension. The conventional cell's a lies along x and its b in the plane of x and y, and tensors are listed as xx, yy, zz, yz, xz and xy. The elastic dipole is minus the formation energy's slope in the strain, with the atoms' chemical potentials fixed. The relaxation volume is that energy's slope in the pressure, where 1 Å³ is 6.24 meV/GPa. It's the crystal's change of volume at a fixed number of sites. An atom's listed neighbours are only its nearest, and may leave out bonds that are over about a tenth longer. A charged defect's values depend on where its electrons go, and have the Fermi level tied to the valence band's top unless they name the conduction band. Where a strain splits either edge, dipoles and slopes take its mean, while the series takes the highest valence state and the lowest conduction one. Under biaxial strain the crystal is a film on the named plane with a free face, and under uniaxial stress a bar along the named direction with free sides, both by linear elasticity. Slopes are for the printed orientation under each equivalent plane or direction. The series takes at each sign the one that lowers the energy most, as if the defect could turn. Each charge is oriented and turned by itself, so the difference of two charges' printed slopes needn't be a level's. The values hold only for the printed form and its copies under the host's symmetry. Any form on an unlike site or along an unlike bond wasn't strained, though it can lie close in energy and have slopes of the other sign.", "notes": ["By the search it can also take the charge 0 and +1, at which it wasn't strained.", "All the methods share a supercell and k-point that needn't have the host's symmetry. Where an unpaired electron has nearly equal orbitals to choose from, that can pick one or turn the dipole."], "host_crystal": {"space_group": "I4_1/amd", "a_b_c_Å": {"HSE06": [6.591, 6.591, 5.958], "DD-r²SCAN": [6.552, 6.552, 5.937], "r²SCAN": [6.581, 6.581, 5.971]}, "volume_per_atom_Å3": {"HSE06": 10.78, "DD-r²SCAN": 10.62, "r²SCAN": 10.78}, "bulk_modulus_GPa": {"HSE06": 231, "DD-r²SCAN": 248, "r²SCAN": 235}, "elastic_constants_in_HSE06_GPa": {"C11": 438, "C12": 66, "C13": 155, "C33": 507, "C44": 116, "C66": 53}, "band_gap_eV": {"HSE06": 7.24, "DD-r²SCAN": 8.67, "r²SCAN": 5.99}, "gap_under_pressure_meV_per_GPa": {"HSE06": 24.6, "DD-r²SCAN": 24.3, "r²SCAN": 24.8}, "dipole_to_add_per_unit_charge_for_the_conduction_band_in_HSE06_eV": [5.8, 5.8, 5.3, 0.0, 0.0, 0.0]}, "states": [{"charge": -1, "net_spin_μB": 2, "structure_in_HSE06": {"point_group_within_0.04_Å": "mm2", "in_words": "One Cu has 4 O at 1.99 to 2.00 Å, 2 O at 2.19 Å and 1 Si at 2.66 Å, and lies 0.40 Å from a site of Hf, which in the perfect crystal has 8 neighbours at a mean 2.19 Å. The largest moments, in μB, are 1.11 on Cu, 0.22 on O, 0.22 on O and 0.10 on O.", "nearest_atoms_Å": ["Cu 0.00 0.00 0.00", "O 0.00 2.00 -0.02", "O 0.00 -2.00 -0.02", "O 1.21 0.00 -1.58", "O -1.21 0.00 -1.58", "O 2.05 0.00 0.75", "O -2.05 0.00 0.75", "Si 0.00 0.00 -2.66"]}, "Bader_charges_and_volumes_in_HSE06": "Cu +1.61 e and 8.0 Å³; the perfect host's Hf +2.85 e and 9.4 Å³; the perfect host's O -1.54 e and 13.1 Å³; the perfect host's Si +3.30 e and 2.8 Å³", "elastic_dipole_eV": {"HSE06": [-3.2, -5.7, 5.2, 0.0, 0.0, 0.0], "DD-r²SCAN": [-5.9, -7.1, 4.0, 0.0, 0.0, 0.0], "r²SCAN": [-4.2, -5.2, 5.3, 0.0, 0.0, 0.0]}, "relaxation_volume_Å3": {"HSE06": -1.6, "DD-r²SCAN": -2.6, "r²SCAN": -1.6}, "relaxation_volume_with_the_Fermi_level_at_the_conduction_band_Å3": {"HSE06": -5.6, "DD-r²SCAN": -6.5, "r²SCAN": -5.6}, "slopes_of_the_formation_energy": {"meV_per_%_of_biaxial_strain": {"(0 0 1)": {"HSE06": 121, "DD-r²SCAN": 154, "r²SCAN": 126}}, "meV_per_%_of_strain_under_uniaxial_stress": {"[1 0 0]": {"HSE06": 45, "DD-r²SCAN": 67, "r²SCAN": 55}, "[0 1 0]": {"HSE06": 70, "DD-r²SCAN": 80, "r²SCAN": 65}}}}, {"charge": -2, "net_spin_μB": 1, "structure_in_HSE06": {"point_group_within_0.04_Å": "mm2", "in_words": "One Cu has 4 O at 2.06 to 2.11 Å and 2 O at 2.40 Å, and lies on a site of Hf, which in the perfect crystal has 8 neighbours at a mean 2.19 Å. The largest moments, in μB, are 0.84 on Cu.", "nearest_atoms_Å": ["Cu 0.00 0.00 0.00", "O 0.00 -2.04 -0.30", "O 0.00 2.04 -0.30", "O 2.06 0.00 0.43", "O -2.06 0.00 0.43", "O 1.29 0.00 -2.02", "O -1.29 0.00 -2.02"]}, "Bader_charges_and_volumes_in_HSE06": "Cu +1.43 e and 8.8 Å³", "elastic_dipole_eV": {"HSE06": [-0.1, -1.8, 10.4, 0.0, 0.0, 0.0], "DD-r²SCAN": [-0.4, -2.7, 9.9, 0.0, 0.0, 0.0], "r²SCAN": [0.1, -2.8, 10.1, 0.0, 0.0, 0.0]}, "relaxation_volume_Å3": {"HSE06": 1.0, "DD-r²SCAN": 0.7, "r²SCAN": 0.8}, "relaxation_volume_with_the_Fermi_level_at_the_conduction_band_Å3": {"HSE06": -6.9, "DD-r²SCAN": -7.1, "r²SCAN": -7.1}, "slopes_of_the_formation_energy": {"meV_per_%_of_biaxial_strain": {"(0 0 1)": {"HSE06": 83, "DD-r²SCAN": 91, "r²SCAN": 90}}, "meV_per_%_of_strain_under_uniaxial_stress": {"[1 0 0]": {"HSE06": 30, "DD-r²SCAN": 31, "r²SCAN": 28}, "[0 1 0]": {"HSE06": 48, "DD-r²SCAN": 55, "r²SCAN": 58}}}}, {"charge": -3, "net_spin_μB": 0, "structure_in_HSE06": {"point_group_within_0.1_Å": "-42m", "in_words": "One Cu has 4 O at 2.20 Å and 4 O at 2.52 Å, and lies on a site of Hf, which in the perfect crystal has 8 neighbours at a mean 2.19 Å.", "nearest_atoms_Å": ["Cu 0.00 0.00 0.00", "O 0.00 2.17 -0.37", "O 2.17 0.00 0.37", "O -2.17 0.00 0.37", "O 0.00 -2.17 -0.37", "O 0.00 -1.33 2.13", "O 1.33 0.00 -2.13", "O 0.00 1.33 2.13", "O -1.33 0.00 -2.13"]}, "Bader_charges_and_volumes_in_HSE06": "Cu +0.81 e and 10.7 Å³", "elastic_dipole_eV": {"HSE06": [13.4, 13.4, 21.3, 0.0, 0.0, 0.0], "DD-r²SCAN": [13.0, 13.0, 21.2, 0.0, 0.0, 0.0], "r²SCAN": [11.7, 11.7, 19.7, 0.0, 0.0, 0.0]}, "relaxation_volume_Å3": {"HSE06": 10.5, "DD-r²SCAN": 9.6, "r²SCAN": 9.3}, "relaxation_volume_with_the_Fermi_level_at_the_conduction_band_Å3": {"HSE06": -1.4, "DD-r²SCAN": -2.1, "r²SCAN": -2.7}, "slopes_of_the_formation_energy": {"meV_per_%_of_biaxial_strain": {"(0 0 1)": {"HSE06": -137, "DD-r²SCAN": -130, "r²SCAN": -112}}, "meV_per_%_of_strain_under_uniaxial_stress": {"[1 0 0], [0 1 0]": {"HSE06": -65, "DD-r²SCAN": -62, "r²SCAN": -53}}}}], "levels": [{"transition": "(-1/-2)", "above_the_valence_band_eV": {"HSE06": 1.55, "DD-r²SCAN": 2.2, "r²SCAN": 1.39}, "growth_of_its_distance_from_the_valence_band_meV_per_GPa": {"HSE06": 17, "DD-r²SCAN": 21, "r²SCAN": 15}, "growth_of_its_distance_from_the_conduction_band_meV_per_GPa": {"HSE06": 8, "DD-r²SCAN": 3, "r²SCAN": 9}}, {"transition": "(-2/-3)", "above_the_valence_band_eV": {"HSE06": 5.25, "DD-r²SCAN": 6.49, "r²SCAN": 4.42}, "growth_of_its_distance_from_the_valence_band_meV_per_GPa": {"HSE06": 59, "DD-r²SCAN": 55, "r²SCAN": 53}, "growth_of_its_distance_from_the_conduction_band_meV_per_GPa": {"HSE06": -34, "DD-r²SCAN": -31, "r²SCAN": -28}}], "agreement_of_the_methods": "Each of the defect's volumes and slopes has 3 methods. Of the 18 that aren't close to zero, they agree on every sign, and their range is a median 18% of the largest size. They agree on the order of the charges' volumes.", "series_in_HSE06": {"hydrostatic_pressure": {"volume_change_%": [-1.5, 0.0, 1.5], "pressure_GPa": [3.61, 0.0, -3.33], "band_gap_eV": [7.323, 7.238, 7.152], "charge_-1": {"change_in_formation_energy_meV": [-48, 0, 23], "mean_distance_from_Cu_to_its_6_nearest_O_Å": [2.041, 2.058, 2.077]}, "charge_-2": {"change_in_formation_energy_meV": [10, 0, -34], "mean_distance_from_Cu_to_its_4_nearest_O_Å": [2.059, 2.085, 2.114]}, "charge_-3": {"change_in_formation_energy_meV": [214, 0, -241], "mean_distance_from_Cu_to_its_4_nearest_O_Å": [2.167, 2.198, 2.23]}, "(-1/-2)_above_the_valence_band_eV": [1.609, 1.551, 1.494], "(-2/-3)_above_the_valence_band_eV": [5.453, 5.249, 5.041]}, "biaxial_strain_on_(0 0 1)": {"strain_%": [-2.0, -1.0, 0.0, 1.0, 2.0], "stress_GPa": [-9.11, -4.33, 0.0, 3.88, 7.31], "volume_change_per_unit_strain": 1.39, "band_gap_eV": [7.374, 7.32, 7.238, 7.15, 7.062], "rise_of_the_valence_top_beyond_its_mean_slope_meV": [-2, 1, 0, 5, 11], "charge_-1": {"change_in_formation_energy_meV": [-327, -144, 0, 96, 150], "mean_distance_from_Cu_to_its_6_nearest_O_Å": [2.014, 2.036, 2.058, 2.082, 2.108]}, "charge_-2": {"change_in_formation_energy_meV": [-237, -105, 0, 54, 68], "mean_distance_from_Cu_to_its_4_nearest_O_Å": [2.016, 2.049, 2.085, 2.126, 2.168]}, "charge_-3": {"change_in_formation_energy_meV": [190, 110, 0, -170, -376], "mean_distance_from_Cu_to_its_4_nearest_O_Å": [2.12, 2.158, 2.198, 2.24, 2.282]}, "(-1/-2)_above_the_valence_band_eV": [1.642, 1.59, 1.551, 1.51, 1.469], "(-2/-3)_above_the_valence_band_eV": [5.675, 5.465, 5.249, 5.025, 4.805]}, "uniaxial_stress_along_[1 0 0]_unless_another_is_named": {"strain_%": [-1.0, 0.0, 1.0], "stress_GPa": [-4.05, 0.0, 3.74], "volume_change_per_unit_strain": 0.66, "band_gap_eV": [7.277, 7.238, 7.197], "charge_-1": {"direction": ["[0 1 0]", null, "[1 0 0]"], "change_in_formation_energy_meV": [-76, 0, 28], "mean_distance_from_Cu_to_its_6_nearest_O_Å": [2.051, 2.058, 2.074]}, "charge_-2": {"direction": ["[0 1 0]", null, "[1 0 0]"], "change_in_formation_energy_meV": [-59, 0, 10], "mean_distance_from_Cu_to_its_4_nearest_O_Å": [2.074, 2.085, 2.111]}, "charge_-3": {"change_in_formation_energy_meV": [50, 0, -82], "mean_distance_from_Cu_to_its_4_nearest_O_Å": [2.179, 2.198, 2.218]}, "(-1/-2)_above_the_valence_band_eV": [1.568, 1.551, 1.533], "(-2/-3)_above_the_valence_band_eV": [5.358, 5.249, 5.157]}}, "run_times": ["HSE06 relaxation and search for lower states of the perfect supercell, in the DFT code (180 atoms): 38 s on one H200.", "HSE06 relaxation and search for lower states, in the DFT code, 3 runs (180 atoms): 40 to 45 s each on one H200.", "HSE06 relaxations and searches for lower states under strain of the perfect supercell, in the DFT code, 4 runs (180 atoms): 69 to 143 s each on one H200.", "HSE06 relaxations and searches for lower states under strain, in the DFT code, 3 runs (180 atoms): 11,477 to 14,840 s each on 16 vCPUs (AMD EPYC, Intel Xeon).", "DD-r²SCAN relaxation and search for lower states of the perfect supercell, in the DFT code (180 atoms): 55 s on one H200.", "DD-r²SCAN relaxation and search for lower states, in the DFT code, 3 runs (180 atoms): 2,466 to 3,826 s each on 16 vCPUs (AMD EPYC, Intel Xeon).", "r²SCAN relaxation and search for lower states of the perfect supercell, in the DFT code (180 atoms): 201 s on 16 vCPUs (AMD EPYC).", "r²SCAN relaxation and search for lower states, in the DFT code, 3 runs (180 atoms): 290 to 633 s each on 16 vCPUs (Intel Xeon)."]}